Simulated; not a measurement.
{"material": "Pa-3 PdAs₂(110) on C2/c MgGeO₃(010)", "family": "metals on semiconductors and insulators", "design": {"substrate": "MgGeO3", "film": "PdAs2", "fit": 1}, "method": "One abrupt interface between two stoichiometric slabs in vacuum, at 0 K, with the film strained to the substrate. Indices are on the axes of each space group's standard setting. Each crystal was relaxed beforehand in r²SCAN+rVV10 in VASP. The learned potential PET-MAD ranked its faces and endings, and with D3 chose the arrangement, and but for magnetic metals and some other magnets set the film's thinning and inner displacements and each slab's far face, which DFT holds as they are. r²SCAN+rVV10 in our DFT code (PAW, 480 eV, dipole correction) relaxed up to 6 Å on each side of the interface, and the same atoms of each slab alone, for up to three pairs of endings. The values are those of the pair with the highest work of separation less the cost of its two cuts, which is the potential's less what the bare slabs gain in DFT. Band edges are those of the unstrained bulk crystals in HSE06, plus any spin–orbit shift from r²SCAN in VASP, lined up by the atoms' potentials in each slab's middle, and followed to the interface along any field there.", "check_against_measurements": {"summary": "The barriers were compared with published measurements on 249 pairs, whatever face was measured and with a pair's two barriers related by its measured gap, and were 0.45 eV off for electrons and 0.53 for holes (root mean square), with the largest misses on wide gaps. Their differences between two substrates under one metal beat predicting none, though for electrons only narrowly without the gaps of over 5 eV, but those between two metals on one substrate didn't: they were 0.44 eV off against 0.38, though 70% of those measured at 0.2 eV or more had the right sign. The works were compared with those of 62 pairs, mostly from liquid drops on ceramics or glass and then raised by 28% (the median by which the solid metals' calculated surface energies exceed their liquids' measured surface tensions), and were 0.76 J/m² too high on average, most of all on nitrides, SiC and diamond, and their differences were worse than predicting none (1.04 against 0.54 J/m²). The dipole is unchecked. Where two metals' barriers were calculated to differ by 0.65 eV or more, the measured difference was typically a third of that, so a ranking of metals is the calculation's, and may not hold in real contacts. The 25 electron barriers that were calculated at 0.6 eV or less, with 1.5 eV or more for holes, were 0.5 eV too low on average. About a fifth of the library was added after this comparison: most of its magnets, ordered alloys and semimetals, every crystal of over 24 atoms, and those with Pr, Nd or a noble gas. Eleven electron barriers with those metals, seven of them Cr's, were then 0.77 eV off, or 0.43 without Cr on BN, which was 2.2 eV too low. Three more were stopped unfinished.", "properties": {"electron barrier": {"bar": "missed, with an error in a change of substrate of 0.63 eV, against a bar of 0.40 and 1.31 for predicting no change", "least_change_taken_as_resolved": "0.65 eV"}, "hole barrier": {"bar": "missed, with an error in a change of substrate of 0.80 eV, against a bar of 0.40 and 1.71 for predicting no change", "least_change_taken_as_resolved": "0.8 eV"}}, "failed": {"a barrier's change between two metals on one substrate": "an error of 0.44 eV, against a bar of 0.40 and 0.38 for predicting no change", "work of separation": "an error in a change of 1.04 J/m², against a bar of 0.45 and 0.54 for predicting no change"}}, "known_limit": "Against measurements of liquid metals on crystals with a gap, this method's works of separation did worse than predicting no change. They are those of ideal, clean faces, and can be many times the measured ones, above all on diamond, SiC and nitrides.", "warnings": ["Nothing tests how far the two crystals would react in time, or whether this interface could be grown. Other faces, endings or oxygen contents can give very different values."], "caution": "Some of these results are doubtful; see the notes after them.", "substrate": {"formula": "MgGeO3", "space_group": "C2/c", "lattice_lengths_A": [9.559, 8.865, 5.145], "face": "(010)", "cells_in_the_ending": 1, "outer_planes_before_relaxing": "MgO₂, MgGe₂O₄ at 1.4 Å, MgGe₂O₄ at 2.9 Å (the cut goes through a plane of Mg₂O₄, and leaves it partly filled, with MgO₂)", "on_the_relaxed_bare_face": "each element's outermost atom lies at a depth of 0.0 Å for O, 0.3 Å for Mg and 1.3 Å for Ge", "hse06_gap_eV": 4.59, "r2scan_rvv10_gap_without_spin_orbit_coupling_eV": 3.4, "spin_orbit_coupling_included": true, "bare_ionisation_energy_eV": 7.9, "bare_electron_affinity_eV": 3.31}, "film": {"formula": "PdAs2", "space_group": "Pa-3", "lattice_lengths_A": [6.01, 6.01, 6.01], "face": "(110)", "cells_in_the_ending": 1, "outer_planes_before_relaxing": "As, Pd₂As₂ at 1.0 Å, As₂ at 2.1 Å (the cut goes through a plane of As₂, and leaves it partly filled, with As)", "on_the_relaxed_bare_face": "each element's outermost atom lies at a depth of 0.0 Å for As and 1.2 Å for Pd", "note": "The lattice lengths are the unstrained crystal's, and the bare levels the strained film's.", "bare_work_function_eV": 4.84}, "fit": "2 cells of PdAs₂(110) on 2 of MgGeO₃(010), with [1-1-1] along [101], in 96.7 Å² and 272 atoms; the film is strained by −1.1% and −4.2% in the plane and +2.5% along its normal", "values": {"electron_barrier_eV": 0.85, "hole_barrier_eV": 3.74, "work_of_separation_J_per_m2": 0.49, "shortest_distance_across_A": 2.03, "interface_dipole_eV": 0.68}, "standard_errors": {}, "definitions": {"electron_barrier_eV": "The substrate's conduction edge less the Fermi level.", "hole_barrier_eV": "The Fermi level less the substrate's valence edge.", "work_of_separation_J_per_m2": "The energy to part the interface into two relaxed slabs, with the film still strained.", "shortest_distance_across_A": "The shortest distance between an atom of the substrate and one of the film.", "interface_dipole_eV": "How far joining raises the film's levels against the substrate's, from where a common vacuum level puts them."}, "search": ["the learned potential PET-MAD, with D3's dispersion, relaxed 32 placings, and has a work of separation of 0.57 J/m² for this one", "MgGeO₃ ends, before relaxing and in one cell of its face, in MgO₂, MgGe₂O₄ at 1.4 Å, MgGe₂O₄ at 2.9 Å (the cut goes through a plane of Mg₂O₄, and leaves it partly filled, with MgO₂)", "PdAs₂ ends, before relaxing and in one cell of its face, in As, Pd₂As₂ at 1.0 Å, As₂ at 2.1 Å (the cut goes through a plane of As₂, and leaves it partly filled, with As)"], "other_endings": [], "bonding": "shortest distance across 2.03 Å (As–O, the film's atom first); contacts within 1.17 times their covalent radii and 0.7 Å of both atoms' shortest: As–O 1.0 per nm² at 2.03 Å, Pd–O 2.1 per nm² at 2.30–2.33 Å, As–Mg 2.1 per nm² at 2.79–2.97 Å", "structure": {"cell_A": [[3.412, 9.401, 0.0], [-10.291, 0.0, 0.0], [0.0, 0.0, 50.4]], "symbols": "O O Mg Ge Ge Mg O O O O O O O O Mg Ge Ge Mg O O O O Mg Ge Ge Mg O O O O O O O O Mg Ge Ge Mg O O O O Mg Ge Ge Mg O O O O O O O O Mg Ge Ge Mg O O O O Mg Ge Ge Mg O O O O O O O O Mg Ge Ge Mg O O O O Mg Ge Ge Mg O O O O O O O O Mg Ge Ge Mg O O O O Mg Ge Ge Mg O O O O O O O O Mg Ge Ge Mg O O O O Mg Ge Ge Mg O O O O O O O O Mg Ge Ge Mg O O O O Mg Ge Ge Mg O O O O O O O O Mg Ge Ge Mg O O O O Mg Ge Ge Mg O O O O O O O O Mg Ge Ge Mg O O O O Mg Ge Ge Mg O O O O O O O O Mg Ge Ge Mg O O As Pd Pd As As As As Pd Pd As As As As Pd Pd As As As As Pd Pd As As As As Pd Pd As As As As Pd Pd As As As As Pd Pd As As As As Pd Pd As As As As Pd Pd As As As As Pd Pd As As As As Pd Pd As As As As Pd Pd As As As", "substrate_atoms": 200, "positions_from_the_learned_potential_A": [[-3.65, 3.49, 7.09], [-5.8, 5.92, 7.09], [-2.15, 4.7, 7.45], [-4.55, 2.77, 8.34], [-4.9, 6.63, 8.34], [-3.02, 9.4, 8.65], [-4.8, 1.07, 8.47], [-4.65, 8.34, 8.47], [-1.11, 3.38, 8.6], [-3.2, 6.02, 8.6], [-5.74, 6.01, 9.86], [-3.71, 3.39, 9.86], [-2.18, 8.29, 10.07], [-2.13, 1.11, 10.07], [-3.86, 0.0, 10.03], [-2.3, 6.55, 10.09], [-2.01, 2.85, 10.09], [-4.73, 4.7, 11.26], [-3.05, 5.8, 11.42], [-1.26, 3.6, 11.42], [-4.7, 8.3, 11.52], [-4.75, 1.1, 11.52], [2.12, 9.4, 11.69], [-5.45, 7.53, 12.84], [-4.0, 1.88, 12.84], [-2.15, 4.7, 12.88], [-5.54, 5.79, 12.89], [-3.91, 3.61, 12.89], [-2.01, 8.11, 13.06], [-2.3, 1.3, 13.06], [-4.87, 1.3, 14.32], [-4.58, 8.11, 14.32], [-1.33, 3.61, 14.49], [-2.97, 5.79, 14.49], [-4.73, 4.7, 14.5], [-1.43, 1.88, 14.54], [-2.88, 7.53, 14.54], [-3.86, -0.0, 15.73], [-2.18, 1.1, 15.86], [-2.13, 8.3, 15.86], [-3.83, 3.6, 15.95], [-5.62, 5.8, 15.95], [-2.15, 4.7, 16.08], [-4.58, 2.83, 17.27], [-4.87, 6.58, 17.27], [-1.29, -0.0, 17.31], [-4.68, 1.09, 17.32], [-4.77, 8.31, 17.32], [-1.14, 3.41, 17.49], [-3.17, 6.0, 17.49], [-5.74, 6.0, 18.75], [-3.71, 3.41, 18.75], [-2.2, 8.31, 18.92], [-2.11, 1.09, 18.92], [-3.86, -0.0, 18.93], [-2.3, 6.58, 18.97], [-2.01, 2.83, 18.97], [-4.73, 4.7, 20.16], [-3.05, 5.8, 20.29], [-1.26, 3.6, 20.29], [-4.7, 8.3, 20.38], [-4.75, 1.1, 20.38], [-1.29, -0.0, 20.51], [-5.45, 7.53, 21.71], [-4.0, 1.88, 21.71], [-2.15, 4.7, 21.74], [-5.54, 5.79, 21.75], [-3.91, 3.61, 21.75], [-2.01, 8.11, 21.92], [-2.3, 1.3, 21.92], [-4.87, 1.3, 23.18], [-4.58, 8.11, 23.18], [-1.33, 3.61, 23.35], [-2.97, 5.79, 23.35], [-4.73, 4.7, 23.36], [-1.43, 1.88, 23.4], [-2.88, 7.53, 23.4], [-3.85, 0.0, 24.56], [-2.17, 1.12, 24.74], [-2.12, 8.3, 24.72], [-3.83, 3.6, 24.84], [-5.63, 5.79, 24.84], [-2.15, 4.71, 24.94], [-4.56, 2.83, 26.16], [-4.86, 6.54, 26.16], [-1.29, 0.0, 26.21], [-4.68, 1.11, 26.24], [-4.75, 8.28, 26.2], [-1.16, 3.41, 26.42], [-3.15, 5.99, 26.32], [-5.74, 5.99, 27.66], [-3.71, 3.39, 27.68], [-2.11, 8.36, 27.65], [-2.2, 1.07, 27.8], [-0.42, 9.35, 27.74], [-2.29, 6.67, 27.77], [-2.02, 2.77, 27.91], [-4.64, 4.73, 28.92], [-3.22, 6.07, 29.05], [-1.12, 3.51, 29.17], [-8.8, 3.49, 7.09], [-0.66, 5.92, 7.09], [-7.3, 4.7, 7.45], [0.6, 2.77, 8.34], [0.24, 6.63, 8.34], [2.13, 9.4, 8.65], [0.35, 1.07, 8.47], [0.49, 8.34, 8.47], [-6.26, 3.38, 8.6], [1.95, 6.02, 8.6], [-0.6, 6.01, 9.86], [-8.85, 3.39, 9.86], [2.97, 8.29, 10.07], [-7.28, 1.11, 10.07], [-9.01, 0.0, 10.03], [-7.44, 6.55, 10.09], [-7.16, 2.85, 10.09], [0.42, 4.7, 11.26], [2.1, 5.8, 11.42], [-6.4, 3.6, 11.42], [0.44, 8.3, 11.52], [0.39, 1.1, 11.52], [-3.02, 9.4, 11.69], [-0.31, 7.53, 12.84], [-9.15, 1.88, 12.84], [-7.3, 4.7, 12.88], [-0.4, 5.79, 12.89], [1.24, 3.61, 12.89], [-7.15, 8.11, 13.06], [-7.44, 1.3, 13.06], [0.27, 1.3, 14.32], [0.57, 8.11, 14.32], [-6.48, 3.61, 14.49], [-8.12, 5.79, 14.49], [0.42, 4.7, 14.5], [-6.57, 1.88, 14.54], [2.27, 7.53, 14.54], [-9.0, -0.0, 15.73], [-7.32, 1.1, 15.86], [-7.27, 8.3, 15.86], [-8.98, 3.6, 15.95], [-0.47, 5.8, 15.95], [-7.3, 4.7, 16.08], [0.56, 2.83, 17.27], [0.28, 6.58, 17.27], [-6.43, -0.0, 17.31], [-9.82, 1.09, 17.32], [0.37, 8.31, 17.32], [-6.29, 3.41, 17.49], [1.98, 6.0, 17.49], [-0.59, 6.0, 18.75], [-8.86, 3.41, 18.75], [2.94, 8.31, 18.92], [-7.25, 1.09, 18.92], [-9.0, -0.0, 18.93], [-7.44, 6.58, 18.97], [-7.16, 2.83, 18.97], [0.42, 4.7, 20.16], [2.1, 5.8, 20.29], [-6.41, 3.6, 20.29], [0.44, 8.3, 20.38], [0.39, 1.1, 20.38], [-6.43, -0.0, 20.51], [-0.31, 7.53, 21.71], [-9.15, 1.88, 21.71], [-7.3, 4.7, 21.74], [-0.4, 5.79, 21.75], [1.24, 3.61, 21.75], [-7.15, 8.11, 21.92], [-7.44, 1.3, 21.92], [0.27, 1.3, 23.18], [0.57, 8.11, 23.18], [-6.48, 3.61, 23.35], [-8.12, 5.79, 23.35], [0.42, 4.7, 23.36], [-6.57, 1.88, 23.4], [2.27, 7.53, 23.4], [-5.59, 9.39, 24.55], [-7.33, 1.12, 24.74], [-7.28, 8.29, 24.73], [1.3, 3.6, 24.85], [-0.46, 5.8, 24.83], [-7.3, 4.71, 24.94], [0.52, 2.84, 26.15], [0.31, 6.56, 26.14], [-3.01, 9.4, 26.18], [-9.85, 1.11, 26.21], [0.41, 8.29, 26.21], [-6.28, 3.4, 26.38], [1.99, 5.98, 26.43], [-0.6, 6.01, 27.61], [-8.87, 3.38, 27.65], [-7.24, 8.32, 27.75], [-7.37, 1.05, 27.79], [-5.6, 9.38, 27.65], [-7.42, 6.63, 27.89], [-7.19, 2.74, 27.77], [0.41, 4.74, 28.84], [2.0, 5.9, 29.18], [-6.31, 3.48, 29.1], [-2.53, 3.11, 43.31], [-8.12, 2.12, 42.16], [-4.3, 4.47, 42.19], [-4.21, 9.12, 42.15], [-8.62, 4.45, 42.48], [-5.85, 6.22, 41.43], [-5.85, 2.73, 41.37], [-1.15, 3.22, 39.99], [-8.02, 5.58, 40.25], [-9.32, 2.01, 40.08], [-3.27, 4.46, 40.0], [-6.65, 3.74, 39.25], [-6.62, 0.26, 38.95], [-4.61, 4.38, 37.92], [-7.98, 2.06, 37.95], [-4.1, 1.96, 37.97], [-5.14, 6.76, 37.91], [0.95, 3.85, 36.93], [-9.34, 0.33, 36.77], [-8.0, 5.58, 35.75], [-1.16, 3.2, 35.74], [-5.85, 4.34, 35.74], [-6.72, 2.12, 35.77], [0.16, 1.38, 34.74], [-3.23, 2.55, 34.49], [-8.02, 2.05, 33.64], [-4.58, 4.41, 33.54], [-4.08, 9.08, 33.59], [-8.57, 4.45, 33.6], [-5.94, 6.17, 32.4], [-5.84, 2.56, 32.46], [-1.15, 3.33, 31.43], [-8.16, 5.44, 31.43], [-9.45, 1.89, 31.56], [-3.32, 4.5, 31.36], [-7.37, 3.25, 30.75], [-5.97, 7.81, 43.31], [-1.27, 6.82, 42.16], [2.55, 9.17, 42.19], [-0.77, 4.42, 42.15], [-1.77, 9.15, 42.48], [-2.41, 1.52, 41.43], [1.0, 7.43, 41.37], [-4.59, 7.92, 39.99], [-4.59, 0.88, 40.25], [-2.47, 6.71, 40.08], [-6.71, 9.16, 40.0], [0.2, 8.44, 39.25], [0.23, 4.96, 38.95], [2.24, 9.08, 37.92], [-1.13, 6.76, 37.95], [-7.54, 6.66, 37.97], [-1.7, 2.06, 37.91], [-2.49, 8.55, 36.93], [-2.49, 5.03, 36.77], [-4.57, 0.88, 35.77], [-4.61, 7.91, 35.75], [1.02, 9.04, 35.71], [0.15, 6.82, 35.78], [-3.27, 6.09, 34.75], [-6.68, 7.27, 34.47], [-1.15, 6.72, 33.68], [2.26, 9.1, 33.45], [-0.67, 4.34, 33.56], [-1.69, 9.09, 33.69], [-2.53, 1.48, 32.38], [0.87, 7.35, 32.27], [-4.57, 8.0, 31.5], [-4.69, 0.67, 31.49], [-2.42, 6.82, 31.54], [-6.74, 9.04, 31.16], [-0.52, 8.05, 30.39]], "relaxed_positions_A": [[-3.65, 3.49, 7.09], [-5.8, 5.92, 7.09], [-2.15, 4.7, 7.45], [-4.55, 2.77, 8.34], [-4.9, 6.63, 8.34], [-3.02, 9.4, 8.65], [-4.8, 1.07, 8.47], [-4.65, 8.34, 8.47], [-1.11, 3.38, 8.6], [-3.2, 6.02, 8.6], [-5.74, 6.01, 9.86], [-3.71, 3.39, 9.86], [-2.18, 8.29, 10.07], [-2.13, 1.11, 10.07], [-3.86, 0.0, 10.03], [-2.3, 6.55, 10.09], [-2.01, 2.85, 10.09], [-4.73, 4.7, 11.26], [-3.05, 5.8, 11.42], [-1.26, 3.6, 11.42], [-4.7, 8.3, 11.52], [-4.75, 1.1, 11.52], [2.12, 9.4, 11.69], [-5.45, 7.53, 12.84], [-4.0, 1.88, 12.84], [-2.15, 4.7, 12.88], [-5.54, 5.79, 12.89], [-3.91, 3.61, 12.89], [-2.01, 8.11, 13.06], [-2.3, 1.3, 13.06], [-4.87, 1.3, 14.32], [-4.58, 8.11, 14.32], [-1.33, 3.61, 14.49], [-2.97, 5.79, 14.49], [-4.73, 4.7, 14.5], [-1.43, 1.88, 14.54], [-2.88, 7.53, 14.54], [-3.86, 0.0, 15.73], [-2.18, 1.1, 15.86], [-2.13, 8.3, 15.86], [-3.83, 3.6, 15.95], [-5.62, 5.8, 15.95], [-2.15, 4.7, 16.08], [-4.58, 2.83, 17.27], [-4.87, 6.58, 17.27], [-1.29, 0.0, 17.31], [-4.68, 1.09, 17.32], [-4.77, 8.31, 17.32], [-1.14, 3.41, 17.49], [-3.17, 6.0, 17.49], [-5.74, 6.0, 18.75], [-3.71, 3.41, 18.75], [-2.2, 8.31, 18.92], [-2.11, 1.09, 18.92], [-3.86, 0.0, 18.93], [-2.3, 6.58, 18.97], [-2.01, 2.83, 18.97], [-4.73, 4.7, 20.16], [-3.05, 5.8, 20.29], [-1.26, 3.6, 20.29], [-4.7, 8.3, 20.38], [-4.75, 1.1, 20.38], [-1.29, 0.0, 20.51], [-5.45, 7.53, 21.71], [-4.0, 1.88, 21.71], [-2.15, 4.7, 21.74], [-5.54, 5.79, 21.75], [-3.91, 3.61, 21.75], [-2.01, 8.11, 21.92], [-2.3, 1.3, 21.92], [-4.87, 1.3, 23.18], [-4.58, 8.11, 23.18], [-1.33, 3.61, 23.35], [-2.97, 5.79, 23.35], [-4.73, 4.7, 23.36], [-1.43, 1.88, 23.4], [-2.88, 7.53, 23.4], [-3.86, 0.0, 24.6], [-2.17, 1.1, 24.72], [-2.13, 8.32, 24.71], [-3.84, 3.6, 24.84], [-5.63, 5.79, 24.84], [-2.15, 4.71, 24.96], [-4.58, 2.84, 26.17], [-4.86, 6.54, 26.17], [-1.29, 0.0, 26.22], [-4.68, 1.11, 26.22], [-4.77, 8.28, 26.2], [-1.18, 3.41, 26.4], [-3.15, 6.0, 26.3], [-5.74, 5.98, 27.66], [-3.73, 3.4, 27.68], [-2.1, 8.36, 27.63], [-2.2, 1.07, 27.77], [-0.42, 9.35, 27.75], [-2.29, 6.67, 27.78], [-2.03, 2.77, 27.9], [-4.65, 4.72, 28.98], [-3.24, 6.06, 29.03], [-1.12, 3.51, 29.15], [-8.8, 3.49, 7.09], [-0.66, 5.92, 7.09], [-7.3, 4.7, 7.45], [0.6, 2.77, 8.34], [0.24, 6.63, 8.34], [2.13, 9.4, 8.65], [0.35, 1.07, 8.47], [0.49, 8.34, 8.47], [-6.26, 3.38, 8.6], [1.95, 6.02, 8.6], [-0.6, 6.01, 9.86], [-8.85, 3.39, 9.86], [2.97, 8.29, 10.07], [-7.28, 1.11, 10.07], [-9.01, 0.0, 10.03], [-7.44, 6.55, 10.09], [-7.16, 2.85, 10.09], [0.42, 4.7, 11.26], [2.1, 5.8, 11.42], [-6.4, 3.6, 11.42], [0.44, 8.3, 11.52], [0.39, 1.1, 11.52], [-3.02, 9.4, 11.69], [-0.31, 7.53, 12.84], [-9.15, 1.88, 12.84], [-7.3, 4.7, 12.88], [-0.4, 5.79, 12.89], [1.24, 3.61, 12.89], [-7.15, 8.11, 13.06], [-7.44, 1.3, 13.06], [0.27, 1.3, 14.32], [0.57, 8.11, 14.32], [-6.48, 3.61, 14.49], [-8.12, 5.79, 14.49], [0.42, 4.7, 14.5], [-6.57, 1.88, 14.54], [2.27, 7.53, 14.54], [-9.0, 0.0, 15.73], [-7.32, 1.1, 15.86], [-7.27, 8.3, 15.86], [-8.98, 3.6, 15.95], [-0.47, 5.8, 15.95], [-7.3, 4.7, 16.08], [0.56, 2.83, 17.27], [0.28, 6.58, 17.27], [-6.43, 0.0, 17.31], [-9.82, 1.09, 17.32], [0.37, 8.31, 17.32], [-6.29, 3.41, 17.49], [1.98, 6.0, 17.49], [-0.59, 6.0, 18.75], [-8.86, 3.41, 18.75], [2.94, 8.31, 18.92], [-7.25, 1.09, 18.92], [-9.0, 0.0, 18.93], [-7.44, 6.58, 18.97], [-7.16, 2.83, 18.97], [0.42, 4.7, 20.16], [2.1, 5.8, 20.29], [-6.41, 3.6, 20.29], [0.44, 8.3, 20.38], [0.39, 1.1, 20.38], [-6.43, 0.0, 20.51], [-0.31, 7.53, 21.71], [-9.15, 1.88, 21.71], [-7.3, 4.7, 21.74], [-0.4, 5.79, 21.75], [1.24, 3.61, 21.75], [-7.15, 8.11, 21.92], [-7.44, 1.3, 21.92], [0.27, 1.3, 23.18], [0.57, 8.11, 23.18], [-6.48, 3.61, 23.35], [-8.12, 5.79, 23.35], [0.42, 4.7, 23.36], [-6.57, 1.88, 23.4], [2.27, 7.53, 23.4], [-5.6, 9.39, 24.59], [-7.33, 1.11, 24.72], [-7.28, 8.3, 24.72], [1.3, 3.6, 24.84], [-0.46, 5.81, 24.81], [-7.3, 4.71, 24.96], [0.51, 2.85, 26.16], [0.31, 6.55, 26.14], [-3.02, 9.4, 26.2], [-9.85, 1.11, 26.21], [0.4, 8.29, 26.2], [-6.29, 3.4, 26.37], [1.99, 5.97, 26.41], [-0.6, 5.99, 27.59], [-8.89, 3.4, 27.65], [-7.25, 8.31, 27.72], [-7.38, 1.05, 27.76], [-5.61, 9.38, 27.68], [-7.43, 6.62, 27.89], [-7.2, 2.75, 27.79], [0.39, 4.77, 28.9], [2.01, 5.88, 29.18], [-6.31, 3.48, 29.11], [-2.5, 3.12, 43.31], [-8.09, 2.14, 42.17], [-4.28, 4.49, 42.19], [-4.19, 9.14, 42.16], [-8.6, 4.47, 42.49], [-5.82, 6.24, 41.43], [-5.82, 2.75, 41.38], [-1.12, 3.23, 40.0], [-8.0, 5.6, 40.26], [-9.3, 2.03, 40.09], [-3.24, 4.47, 40.01], [-6.62, 3.76, 39.25], [-6.6, 0.28, 38.96], [-4.58, 4.39, 37.93], [-7.95, 2.07, 37.95], [-4.07, 1.98, 37.98], [-5.12, 6.78, 37.91], [0.98, 3.86, 36.93], [-9.31, 0.34, 36.77], [-7.98, 5.61, 35.77], [-1.13, 3.21, 35.74], [-5.83, 4.36, 35.75], [-6.7, 2.15, 35.78], [0.19, 1.4, 34.74], [-3.19, 2.56, 34.51], [-7.99, 2.1, 33.63], [-4.52, 4.42, 33.57], [-4.05, 9.11, 33.6], [-8.56, 4.49, 33.64], [-5.88, 6.15, 32.43], [-5.79, 2.57, 32.45], [-1.16, 3.28, 31.44], [-8.11, 5.48, 31.48], [-9.44, 1.88, 31.58], [-3.28, 4.48, 31.39], [-7.38, 3.27, 30.83], [-5.94, 7.82, 43.31], [-1.24, 6.84, 42.17], [2.57, 9.19, 42.19], [-0.75, 4.44, 42.16], [-1.74, 9.17, 42.49], [-2.38, 1.54, 41.43], [1.03, 7.45, 41.38], [-4.56, 7.93, 40.0], [-4.56, 0.9, 40.26], [-2.44, 6.73, 40.09], [-6.68, 9.17, 40.01], [0.23, 8.46, 39.25], [0.26, 4.98, 38.96], [2.27, 9.09, 37.93], [-1.1, 6.77, 37.95], [-7.51, 6.68, 37.98], [-1.68, 2.08, 37.91], [-2.46, 8.56, 36.93], [-2.46, 5.04, 36.77], [-4.54, 0.9, 35.79], [-4.58, 7.92, 35.76], [1.04, 9.06, 35.73], [0.15, 6.84, 35.8], [-3.24, 6.13, 34.78], [-6.64, 7.29, 34.49], [-1.14, 6.75, 33.69], [2.3, 9.1, 33.48], [-0.66, 4.36, 33.54], [-1.66, 9.12, 33.72], [-2.51, 1.43, 32.41], [0.89, 7.36, 32.32], [-4.52, 7.97, 31.53], [-4.64, 0.64, 31.52], [-2.37, 6.81, 31.56], [-6.68, 9.04, 31.18], [-0.46, 7.97, 30.37]], "largest_force_eV_per_A": 0.076}, "notes_on_the_results": {"warnings": ["MgGeO₃'s bare levels, and so the dipole, are those of its partly filled plane, and may be far from a real surface's. So may the line-up, where the crystals hardly bond."]}, "run_times": ["structure search with the learned potential PET-MAD and D3 (272 atoms): 1,147 s on 16 vCPUs (AMD EPYC).", "r²SCAN+rVV10 potentials and edges of a bulk crystal in our DFT code (20 atoms): 7 s on 16 vCPUs (AMD EPYC).", "HSE06 band edges of a bulk crystal in our DFT code (20 atoms): 10 s on 16 vCPUs (AMD EPYC).", "r²SCAN+rVV10 relaxation of a slab in our DFT code, 3 runs (72 to 272 atoms): 160 to 2,153 s each on 16 vCPUs (Intel Xeon).", "r²SCAN+rVV10 single point of a slab in our DFT code (272 atoms): 623 s on 60 vCPUs (Intel Xeon).", "r²SCAN+rVV10 single point of a slab in our DFT code, 2 runs (72 to 200 atoms): 186 to 350 s each on 16 vCPUs (AMD EPYC, Intel Xeon)."]}